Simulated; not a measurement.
{"formula": "BaYSi2", "space_group": "Cmcm", "property": "magnetic ground state among collinear orders", "method": {"name": "r²SCAN", "program": "dft", "known_error": "On metals with no moment on V to Ni or in an f shell in our tests, it told rightly whether a magnet has a net moment or is an antiferromagnet in 4 of 7, gave moments to 7 of 18 that have no magnetic order, and made weak magnets' moments several times too large. Its competing phases and elements may have used any of our builds. Put on one zero, their energies agreed within 0.13 meV per atom in nine of ten, but about one magnetic run in fifty ended in another state."}, "notes": ["The moments are spins alone, and a site's is that within a sphere whose radius is about 0.4 of its atom's shortest bond."], "caution": "Some of these results are doubtful; see the notes after them.", "values": {"magnetic_order": "antiferromagnetic", "kind_of_order_is_decided_in_this_method": true, "net_moment_μB_per_formula_unit": 0.0, "site_moments_μB": {"Y": [0.08, -0.08]}, "list_of_orders": [{"order": "the ground state's order", "energy_meV_per_magnetic_atom": -15.3}, {"order": "parallel spins", "energy_meV_per_magnetic_atom": 0}, {"order": "no moments", "energy_meV_per_magnetic_atom": 82}]}, "structure": {"cell": {"a": 4.429, "b": 15.108, "c": 6.483}, "sites": [["Ba", "4c", 0, 0.2228, 0.25], ["Y", "4c", 0, 0.9574, 0.25], ["Si", "8f", 0, 0.4249, 0.5632]], "relaxed_in": "r²SCAN", "starting_structure": "a guess, made by putting other elements into another crystal's structure, and relaxing or resizing it with learned potentials"}, "ground_state": {"method": "r²SCAN", "program": "dft", "energy_above_hull_meV_per_atom": 42}, "notes_on_the_results": {"notes": ["By their coarse meshes of k-points, the list's energies can be several meV off.", "Spins are opposed in half of the Y–Y pairs at 3.49 Å and in all at 4.43 Å. The spins form (111) layers 1.5 to 2.1 Å apart, two up and two down. Only some starts reach its moments, and DFT often gives such a metal moments that the real one lacks, so this one's may not be real.", "This is the lowest state found from seven collinear starts. The list's distances and energies, per Y, are from rougher runs with fewer k-points, on the structure relaxed from parallel spins. With the full k-points, and relaxed only where that promised a gain, this state lies 16.6 meV per Y below parallel spins. Relaxing this order promised next to no gain, so its structure is the one to which the parallel start relaxed. Most of the moment lies outside the spheres of the atoms that count as magnetic, so these energies aren't couplings between those atoms' spins. The list leaves out further states, from −8.8 up."]}}